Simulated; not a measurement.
{"film": "amorphous In–Ga oxide (In:Ga = 3:1)", "defect": "one added O", "series": "Added O atoms in amorphous In–Ga oxide (In:Ga = 3:1), from site to site", "method": "Plane-wave PAW DFT in our DFT code, at the one k-point (¼, ¼, ¼) and at the film's own fixed lattice. r²SCAN found the structures, with the middle of a smooth cutoff at 330 eV in the searches and then at 540 eV. HSE06, DD-PBE0 and HISS are single points at those structures, at 510 eV. DD-PBE0 has 1/ε∞ = 0.255 of exact exchange, by the film's calculated ε∞, and HISS is a double range-separated hybrid. An even number of electrons was relaxed without spin, and then tested for a lower magnetic state in r²SCAN, but in the hybrids only at a peroxide's saddles with a narrow gap. \"HSE06, relaxed\" is no single point, but has each structure converged again in HSE06. At each charge DFT relaxed starting structures about the site. Where a first round of those gave a form of the wanted sort, with an even number of electrons, a learned potential proposed more. The lowest form of that sort was taken, which needn't be the lowest in the cell. Where hops were searched, it then settled, step by step, into any lower minimum that it reaches with its charge kept, either over less than 0.2 eV or, if that minimum is no hop away, by a way no higher than its lowest hop. The film wasn't annealed about it. At −2 the added O is an oxide ion like the rest, and is taken to be the one that is left over when all O are matched to the perfect film's sites by the least movement. At 0 two O are bonded, as a peroxide. The first starts lay within about 3.5 Å of the chosen O, and were followed wherever they relaxed to. The charge −1, which has one hole within 4.2 Å of the added O, was searched from their forms. A single hole counts as trapped if two atoms have at least 0.45 of its spin in r²SCAN, by Hirshfeld's moments. r²SCAN tends to spread a hole, and to distort the film too little about it. It may find none where a hybrid would, and the hybrids' single points may bind one too weakly. That, or a missed form, would make the correlation energy U too low. So a hole was also relaxed in HSE06 directly, with the metals pushed back from one O near the defect, and the spin set there. It began from r²SCAN's lowest minimum, or from the form with no hole, and r²SCAN's starts may include its result. In \"HSE06, relaxed\", levels and comparisons between sites take the lower of the two forms, unless that hole went over 4.2 Å away. Where it's over 0.1 eV the lower, those comparisons leave out the other methods' values that involve this charge, as a film's means always do. They leave out those values in every method where HSE06's hole didn't stay at the defect, and r²SCAN's lies over 0.2 eV above one that spread or went elsewhere. A hop moves the defect by over 1.5 Å, or changes which anions are bonded to each other. It keeps its charge all the way, and in r²SCAN has a barrier back of at least 0.15 eV. Ways on which the charge leaves for a band weren't aimed at, and don't count. An oxide ion often moves by pushing on the next, so any O within 3 Å of it may make that move. But where the spare's own place moves no more than 1.5 Å, it's called a rearrangement, and isn't ranked among the ion's hops. A peroxide's paths were searched without spin, so a lower one on which its two holes part would be missed. A hop's barrier is r²SCAN's highest saddle over the start, with no zero-point energy or correction for images. Where it has several, those within 0.1 eV of that one were tested too, and some lower ones, as where its prefactor is large. So was every saddle at which a peroxide's bond is over 1.6 Å long, or shared with a third O, as the hybrids raise those. Its rate adds the waiting time over any of them that lengthens the wait by a quarter or more in some method. An untested one may still be the slowest. A rate is along that one way, and counts no time in any minimum but the start. A hop's end may fall further. A single hop may be undone, so these aren't the activation energies of diffusion. Climbing-image nudged elastic bands (NEBs) ran towards the likeliest neighbouring minima. A saddle was sought at each hump, and any that converged was relaxed down both sides, until saddles, or NEBs with no hump, joined the two ends, or a few rounds had run. The lowest hops found are given, with each sort of end in turn. Rates are from harmonic transition-state theory with quantum modes and no thermal expansion, times Skodje and Truhlar's tunnelling factor for a parabolic barrier. A prefactor is one saddle's rate divided by exp(−barrier/kT), so it includes the zero-point energy, which the barrier leaves out. Every method's rate has r²SCAN's prefactor, in which any other mode within 15 cm⁻¹ of zero counts as 15. The modes are the whole cell's, at the lower cutoff. Structures and charges are r²SCAN's. A way that was still unjoined after a few rounds of NEBs was dropped, unless those put it under every joined hop, in which case more were run. In, Ga and Zn count as bonded to O, F or N within 2.65, 2.35 and 2.5 Å, and to Cl within 0.35 more. Two anions are bonded within 2.1 Å, or 2.3 with Cl. A metal's count of O leaves out an added O₂. Its bond to O is broken or made if it passes that length by 0.15 Å on both sides.", "film's_making": "The film is modelled by 8 cubic, periodic and stoichiometric cells of 180 atoms, with no surface and no hydrogen of their own. A learned potential cooled each from a melt, at 10 K/ps from 1,900 to 700 K, at no pressure. r²SCAN relaxed the cells to zero pressure, though a cube keeps a shear stress of about 1 GPa, and aged them: it put a vacancy (neutral, and +2) or a proton at each O, or a hydride beside each metal atom, relaxed, undid that and relaxed again, and kept any form that was over 0.04 eV lower with no O–O or metal–metal bond. A wider search can still find lower ones. A sputtered or ALD film isn't made so, and its structure may differ.", "known_errors": "At 14 sites of seven such defects in two compositions, r²SCAN's search was repeated with about twice the starts and paths. Two, of F and Cl in an O's place, found lower starts and hadn't ended. Of the others' 14 lowest barriers, eight stayed within 0.05 eV, and six fell, by 3 to 23%, so a lower hop is often missed. Converged again in cells four times as large, in r²SCAN at the lower cutoff, 13 barriers moved by 0.06 eV (root mean square; 4% of their mean), and one of them by about 20%. Another, which moves 26 atoms, didn't converge there. At the same structures, 94 r²SCAN barriers, none of them O₂'s, differed in VASP by 0.05 eV (root mean square; 4% of their mean), and the oxide ion's by 9%. Against the RPA at the same structures, 131 barriers of F, Cl, N₂ and the oxide ion differed by 8% in r²SCAN, 4% in HSE06, 5% in DD-PBE0 and 14% in HISS (root mean squares, over their mean of 1.3 eV). But 31 of a peroxide were on average 5% under the RPA's in r²SCAN, and 28% over it in HSE06, 33% in DD-PBE0 and 55% in HISS. These defects' prefactors weren't tested, and nor was the harmonic approximation.", "lab_check": "We know of no measured barrier or rate that is surely this defect's, so these values are unchecked.", "cell": {"atoms": "In54 Ga18 O108", "side_Å": 13.26, "film's_density_g/cm³": 6.51}, "site": "cell 4, site 170, an O that was chosen at random, apart from its cell's others", "charges": [{"charge": "−2", "start": {"it_is": "an oxide ion", "its_anions": [{"atom": "O", "its_metals_(and_how_many_O_each_has)": "Ga at 1.97 Å (5 O), In at 2.18 Å (6 O), In at 2.21 Å (6 O), In at 2.63 Å (6 O)", "Bader_charge_e": -1.31}]}, "other_charges'_lowest_forms,_with_electrons_at_the_conduction_edge": {"0": {"away_Å": 6.7, "over_this_start,_with_that_move_but_no_barrier_eV": {"r²SCAN": 0.77, "HSE06": 0.96, "DD-PBE0": 1.61, "HISS": 1.79, "HSE06, relaxed": 1.0}}, "−1": {"away_Å": 0.3, "over_this_start,_with_that_move_but_no_barrier_eV": {"r²SCAN": 0.55, "HSE06": 0.86, "DD-PBE0": 1.19, "HISS": 1.39, "HSE06, relaxed": 0.9}}}, "search": "22 relaxations at neighbouring places, 19 NEBs and 17 saddles, some of which may be the same", "hops": [{"hop": "the spare oxide ion moves on", "the_spare's_place_moves,_whichever_O_takes_it,_by_Å": 2.75, "saddles_on_the_way": 1, "film's_change": {"furthest_move": "O by 2.75 Å", "move_over_0.5_Å": "4 O", "bonds_broken": "4 In–O and 1 Ga–O", "bonds_made": "6 In–O"}, "saddle": {"its_unstable_mode_moves_most": "O", "moving_O's_metals": "Ga at 2.10 Å (5 O), In at 2.33 Å (6 O), In at 2.34 Å (5 O), In at 2.54 Å (6 O)", "atoms_within_3.5_Å_of_the_moving_O_xyz": "O 0.00 0.00 0.00; Ga -0.65 -1.50 1.32; In -2.11 -0.48 -0.87; In -0.64 1.55 1.63; O -2.10 -0.17 1.37; In 2.16 -0.69 -1.15; O 1.19 0.70 -2.40; O 1.08 -2.16 1.39; In 1.27 2.27 -1.04; O -1.46 -2.48 -0.08; O 0.64 0.49 2.96; O 0.49 3.00 0.71; O 3.03 1.14 -0.04; In 2.32 -0.78 2.21; O -1.97 1.00 -2.51; O -1.30 -1.64 -2.69", "imaginary_wavenumber_cm⁻¹": 74}, "end": {"it_is": "an oxide ion", "its_anions": [{"atom": "O", "its_metals_(and_how_many_O_each_has)": "In at 2.16 Å (6 O), In at 2.18 Å (6 O), In at 2.32 Å (5 O), In at 2.37 Å (6 O)", "Bader_charge_e": -1.28}]}, "end_over_the_start_eV": {"r²SCAN": -0.07, "HSE06": 0.1, "DD-PBE0": 0.1, "HISS": 0.23, "HSE06, relaxed": 0.07}, "barrier_eV": {"r²SCAN": 0.64, "HSE06": 0.74, "DD-PBE0": 0.75, "HISS": 0.87, "HSE06, relaxed": 0.72}, "barrier's_range_across_methods": {"eV": 0.23, "percent_of_their_mean": 31}, "zero-point_change_eV": -0.04, "rates": {"100 °C": {"prefactor_THz": 57.0, "log10_of_the_rate_per_second": {"r²SCAN": 5.1, "HSE06": 3.7, "DD-PBE0": 3.6, "HISS": 2.0, "HSE06, relaxed": 4.0}, "range_in_decades": 3.1}, "250 °C": {"prefactor_THz": 52.0, "log10_of_the_rate_per_second": {"r²SCAN": 7.6, "HSE06": 6.5, "DD-PBE0": 6.5, "HISS": 5.3, "HSE06, relaxed": 6.8}, "range_in_decades": 2.2}, "400 °C": {"prefactor_THz": 50.0, "log10_of_the_rate_per_second": {"r²SCAN": 8.9, "HSE06": 8.1, "DD-PBE0": 8.1, "HISS": 7.2, "HSE06, relaxed": 8.3}, "range_in_decades": 1.7}}}, {"hop": "the spare oxide ion moves on", "the_spare's_place_moves,_whichever_O_takes_it,_by_Å": 4.6, "saddles_on_the_way": 2, "film's_change": {"furthest_move": "O by 3.01 Å", "move_over_0.5_Å": "8 O and 4 In", "bonds_broken": "9 In–O and 1 Ga–O", "bonds_made": "11 In–O and 1 Ga–O"}, "saddle": {"its_unstable_mode_moves_most": "O", "moving_O's_metals": "In at 1.99 Å (4 O), In at 2.10 Å (5 O)", "atoms_within_3.5_Å_of_the_moving_O_xyz": "O 0.00 0.00 0.00; In -1.89 -0.49 -0.37; In 0.98 -1.20 1.41; O 1.24 -1.08 -2.13; In 0.59 0.77 -2.53; O -0.11 -0.22 2.88; In 0.29 1.78 2.49; O -1.13 1.96 -2.18; O -1.00 2.81 1.17; O 2.94 -1.20 0.80; O -3.28 0.64 0.80; O -2.63 -2.18 0.66; O 2.07 2.08 -1.88", "imaginary_wavenumber_cm⁻¹": 41}, "end": {"it_is": "an oxide ion", "its_anions": [{"atom": "O", "its_metals_(and_how_many_O_each_has)": "Ga at 2.01 Å (6 O), In at 2.09 Å (5 O), In at 2.17 Å (6 O), In at 2.22 Å (5 O)", "Bader_charge_e": -1.28}]}, "end_over_the_start_eV": {"r²SCAN": -0.26, "HSE06": -0.21, "DD-PBE0": -0.21, "HISS": -0.22, "HSE06, relaxed": -0.21}, "barrier_eV": {"r²SCAN": 0.97, "HSE06": 0.98, "DD-PBE0": 0.98, "HISS": 1.02, "HSE06, relaxed": 0.96}, "barrier's_range_across_methods": {"eV": 0.06, "percent_of_their_mean": 6}, "zero-point_change_eV": 0.01, "rates": {"100 °C": {"prefactor_THz": 6.9, "log10_of_the_rate_per_second": {"r²SCAN": -0.2, "HSE06": -0.3, "DD-PBE0": -0.4, "HISS": -0.9, "HSE06, relaxed": -0.1}, "range_in_decades": 0.8}, "250 °C": {"prefactor_THz": 7.8, "log10_of_the_rate_per_second": {"r²SCAN": 3.6, "HSE06": 3.5, "DD-PBE0": 3.5, "HISS": 3.1, "HSE06, relaxed": 3.7}, "range_in_decades": 0.6}, "400 °C": {"prefactor_THz": 8.2, "log10_of_the_rate_per_second": {"r²SCAN": 5.7, "HSE06": 5.6, "DD-PBE0": 5.6, "HISS": 5.3, "HSE06, relaxed": 5.7}, "range_in_decades": 0.4}}}], "barriers_of_the_other_hops_that_were_found,_in_r²SCAN_at_the_lower_cutoff_eV": [0.97, 1.12, 1.3, 1.43], "notes": ["r²SCAN's search also met a minimum 0.26 eV under the start, with the defect 4.6 Å away and 11 of the atoms moved by over 0.5 Å.", "In r²SCAN, another charge's lowest form lies under the top of every hop that was found, so it may sooner change its charge. Doing so in place may take more."]}, {"charge": "0", "start": {"it_is": "a peroxide ion", "bonds": ["O–O at 1.487 Å"], "its_anions": [{"atom": "O", "its_metals_(and_how_many_O_each_has)": "In at 2.12 Å (5 O), In at 2.24 Å (6 O)", "Bader_charge_e": -0.76}, {"atom": "O", "its_metals_(and_how_many_O_each_has)": "In at 2.20 Å (6 O), In at 2.28 Å (6 O)", "Bader_charge_e": -0.69}]}, "other_charges'_lowest_forms,_with_electrons_at_the_conduction_edge": {"−1": {"away_Å": 6.9, "over_this_start,_with_that_move_but_no_barrier_eV": {"r²SCAN": -0.22, "HSE06": -0.1, "DD-PBE0": -0.42, "HISS": -0.4, "HSE06, relaxed": -0.1}}, "−2": {"away_Å": 6.7, "over_this_start,_with_that_move_but_no_barrier_eV": {"r²SCAN": -0.77, "HSE06": -0.96, "DD-PBE0": -1.61, "HISS": -1.79, "HSE06, relaxed": -1.0}}}, "search": "36 relaxations at neighbouring places, 20 NEBs and 20 saddles, some of which may be the same", "hops": [{"hop": "the O–O bond passes to another pair of O", "saddles_on_the_way": 1, "film's_change": {"furthest_move": "O by 0.99 Å", "move_over_0.5_Å": "1 O", "bonds_made": "1 In–O"}, "saddle": {"its_unstable_mode_moves_most": "O", "bonds": ["O–O at 1.927 Å", "O–O at 2.064 Å"], "its_anions": [{"atom": "O", "its_metals_(and_how_many_O_each_has)": "Ga at 2.07 Å (6 O), In at 2.21 Å (6 O), In at 2.26 Å (6 O)", "Bader_charge_e": -1.03}, {"atom": "O", "its_metals_(and_how_many_O_each_has)": "In at 2.07 Å (6 O), In at 2.16 Å (6 O), In at 2.38 Å (6 O)", "Bader_charge_e": -1.09}, {"atom": "O", "its_metals_(and_how_many_O_each_has)": "In at 2.17 Å (6 O), In at 2.30 Å (6 O), In at 2.57 Å (6 O)", "Bader_charge_e": -0.68}], "moving_O's_metals": "In at 2.17 Å (6 O), In at 2.30 Å (6 O), In at 2.57 Å (6 O)", "atoms_within_3.5_Å_of_the_moving_O_xyz": "O 0.00 0.00 0.00; O 1.75 0.43 0.68; O -1.83 -0.81 -0.49; In 1.36 -1.68 0.15; In -0.66 2.15 -0.48; In -2.06 -0.31 1.50; O -1.55 1.81 1.36; O 0.25 -2.02 1.99; O 1.59 1.85 -1.78; O 0.85 2.89 0.81; O -1.31 1.61 -2.35; O 2.33 -1.49 -1.75; In 0.44 1.87 2.66; O 0.10 -3.29 -0.46; Ga 2.47 2.23 -0.06; O -0.94 0.05 3.23; In -1.47 -2.52 -1.77; O -0.37 -1.45 -3.16", "imaginary_wavenumber_cm⁻¹": 359}, "end": {"it_is": "a peroxide ion", "bonds": ["O–O at 1.507 Å"], "its_anions": [{"atom": "O", "its_metals_(and_how_many_O_each_has)": "Ga at 2.09 Å (6 O), In at 2.32 Å (6 O), In at 2.49 Å (6 O), In at 2.58 Å (7 O)", "Bader_charge_e": -0.78}, {"atom": "O", "its_metals_(and_how_many_O_each_has)": "In at 2.14 Å (6 O), In at 2.37 Å (7 O)", "Bader_charge_e": -0.68}]}, "end_over_the_start_eV": {"r²SCAN": 0.41, "HSE06": 0.46, "DD-PBE0": 0.47, "HISS": 0.55, "HSE06, relaxed": 0.47}, "barrier_eV": {"r²SCAN": 0.95, "HSE06": 1.41, "DD-PBE0": 1.43, "HISS": 1.78, "HSE06, relaxed": 1.41}, "barrier's_range_across_methods": {"eV": 0.83, "percent_of_their_mean": 59}, "zero-point_change_eV": -0.05, "rates": {"100 °C": {"prefactor_THz": 13.0, "log10_of_the_rate_per_second": {"r²SCAN": 0.2, "HSE06": -5.9, "DD-PBE0": -6.3, "HISS": -11.0, "HSE06, relaxed": -5.9}, "range_in_decades": 11.2}, "250 °C": {"prefactor_THz": 9.8, "log10_of_the_rate_per_second": {"r²SCAN": 3.8, "HSE06": -0.6, "DD-PBE0": -0.8, "HISS": -4.2, "HSE06, relaxed": -0.6}, "range_in_decades": 8.0}, "400 °C": {"prefactor_THz": 8.7, "log10_of_the_rate_per_second": {"r²SCAN": 5.8, "HSE06": 2.4, "DD-PBE0": 2.2, "HISS": -0.4, "HSE06, relaxed": 2.4}, "range_in_decades": 6.2}}}], "barriers_of_the_other_hops_that_were_found,_in_r²SCAN_at_the_lower_cutoff_eV": [1.0, 1.23, 1.48, 1.53, 1.69, 1.7, 1.8], "notes": ["r²SCAN's search also met a minimum 0.12 eV under the start, with the defect 3.8 Å away and 6 of the atoms moved by over 0.5 Å.", "In r²SCAN, HSE06, DD-PBE0, HISS and relaxed HSE06, another charge's lowest form lies under the top of every hop that was found, so it may sooner change its charge in a film that has free electrons. Doing so in place may take more."]}], "note_on_the_runs": "A run of rough relaxations has up to four, with the time of all and the steps of the longest.", "run_times": ["rough r²SCAN relaxations of a search, in our DFT code, 15 runs (181 atoms): 344 to 1,446 s each on 4 vCPUs (AMD EPYC, Intel Xeon).", "rough r²SCAN bands, with their saddles and descents, in our DFT code, 39 runs (181 atoms): 236 to 6,478 s each on 4 vCPUs (AMD EPYC, AMD EPYC 9755, Intel Xeon).", "r²SCAN saddle search and single point, in our DFT code, 3 runs (181 atoms): 329 to 941 s each on 8 vCPUs (AMD EPYC 9755, Intel Xeon).", "single points in HSE06, DD-PBE0, HISS, with the search for lower states, in our DFT code, 6 runs (181 atoms): 39 to 42 s each on one H100.", "HSE06 saddle search and single point, in our DFT code, 3 runs (181 atoms): 34 to 43 s each on one H100.", "r²SCAN relaxation and single point, in our DFT code, 3 runs (181 atoms): 203 to 489 s each on 8 vCPUs (AMD EPYC, Intel Xeon).", "HSE06 relaxation and single point, in our DFT code, 3 runs (181 atoms): 22 to 24 s each on one H100.", "the whole cell's rough r²SCAN force constants, by finite differences, in our DFT code, 5 runs (181 atoms): 211 to 231 s each on one H100."]}